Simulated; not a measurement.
{"formula": "CaY2IrO6", "space_group": "P2_1/c", "property": "altermagnetism and spin splitting", "method": {"name": "r²SCAN", "program": "dft", "known_error": "Its classing of a given order agreed with a second analysis for all 137 antiferromagnets in our tests, so it is as sure as the calculated order and structure."}, "notes": ["These values belong to the calculated collinear order, which may well not be the real one, and another order would have others.", "The values leave out spin–orbit coupling.", "The remaining notes are on the crystal's structure and ground state.", "The ground state's band edges weren't searched for again with spin–orbit coupling, so its gap with that may be too wide. The ground state's two gaps alone don't show whether spin–orbit coupling has inverted the bands.", "With spin–orbit coupling a gap in r²SCAN is usually too narrow, unless the bands are inverted, so it needn't be nearer the real one than the gap without.", "The magnetic orders were compared without spin–orbit coupling, which is strong on Ir, and can change which is lowest.", "r²SCAN can choose the wrong magnetic order, or give one to a crystal that really has none."], "caution": "The crystal's structure or ground state is in some doubt; see the notes after the results.", "structure": {"cell": {"a": 5.459, "b": 5.807, "c": 9.692, "beta": 124.71}, "sites": [["Y", "4e", 0.2271, 0.0668, 0.7453], ["Ca", "2a", 0, 0, 0], ["Ir", "2d", 0.5, 0, 0.5], ["O", "4e", 0.1382, 0.1735, 0.4419], ["O", "4e", 0.259, 0.7077, 0.4232], ["O", "4e", 0.4094, 0.0745, 0.2667]], "relaxed_in": "r²SCAN", "starting_structure": "a guess, made by putting other elements into a known structure and scaling its cell"}, "values": {"is_altermagnet": false, "largest_spin_moment_within_a_sphere_μB": 0.48, "best_other_order_less_best_altermagnet_meV_per_magnetic_atom": -1.3}, "ground_state": {"method": "r²SCAN", "program": "dft", "energy_above_hull_meV_per_atom": 95, "magnetic_order": "antiferromagnetic", "kind_of_order_is_decided_in_this_method": false}, "notes_on_the_results": {"notes": ["In the calculated order, spins are opposed in all of the Ir–Ir pairs at 5.46 Å and in half at 5.62 Å. The real crystal's pattern can be another.", "It isn't an altermagnet, since a translation takes one spin's atoms to the other's, which makes the two spins' bands the same at every k-point. Of the orders that were searched, the best altermagnet lies 1.3 meV per Ir higher. That compares the best order of each sort on the structure and k-points of the search's rougher runs, and so leaves out what each gains by relaxing.", "The remaining notes are on the crystal's structure and ground state.", "The crystal's relaxation moved far from the starting structure.", "The magnetic order is undecided, since the lowest states are too close to rank with confidence.", "The gap depends on the order: in r²SCAN and on the same k-points, another state, with a net moment of 1.0 μB per formula unit, has a gap that is 0.19 eV narrower.", "Without a U, the gap in r²SCAN of a compound with moments on an open d shell can be several times too narrow.", "Spin–orbit coupling takes the ground state's largest spin moment from 0.48 to 0.17 μB."]}}